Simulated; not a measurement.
{"series": "Adsorption of compounds of Zr on aminated monoclinic HfO₂(001), with 3.8 bridging NH₂ and 3.8 bridging OH per nm²", "what_changes": "the ligands", "about": "These values are gathered from the members' own records, and the series may have further members that aren't given here. A pair of members is compared in the methods that have both. The methods disagree on it if two put it in opposite orders, each by more than any stated margin, and it's otherwise too close to tell if one is within that margin. Signs are counted likewise. A percentage is null where the mean size is within the margin. Agreement between methods doesn't show that they're right.", "quantities": [{"quantity": "adsorption energy, in eV", "methods_and_checks": ["Plane-wave PAW DFT, with one adsorbate in a periodic slab's cell. A learned potential proposed the poses, r²SCAN+rVV10 relaxed the best, and the other functionals took its lowest structure, which they relaxed again on metals and left as it was elsewhere, so another form may be lower in them. Each value is for the lowest structure found in which the adsorbate stays whole, counted from the clean slab and the free adsorbate, and is negative for binding. A member that reacted in every start, or in effect in its lowest structure, is missing. Reactions weren't searched for and no barrier was calculated, so a member with no remark on a lower product may be only metastable too. Members can also differ in their cell, as each one's coverage shows, and unlike surfaces in their slab's thickness and in how fully they're ended."], "members": [{"member": "ZrCl4", "note": "0.9 per nm²; Zr bonded to the surface's O at 2.06 Å, hydrogen-bonded; counted from a metastable form of the clean slab; its class is unchecked against measurements", "r²SCAN+rVV10": -2.38, "rev-vdW-DF2": -1.95, "RPBE-D3": -1.81, "HSE06-D3": -2.65, "ωB97M-V": -2.58}, {"member": "Zr(NMe2)4", "note": "0.9 per nm²; Zr bonded to the surface's O at 2.14 Å, with 1 Zr–N bond much stretched; counted from a metastable form of the clean slab; its class is unchecked against measurements; its own record has a doubt", "r²SCAN+rVV10": -1.59, "rev-vdW-DF2": -1.03, "RPBE-D3": -1.19, "HSE06-D3": -1.72, "ωB97M-V": -1.88}, {"member": "ZrCp(NMe2)3", "note": "0.9 per nm²; hydrogen-bonded; counted from a metastable form of the clean slab; its class is unchecked against measurements", "r²SCAN+rVV10": -1.09, "rev-vdW-DF2": -0.89, "RPBE-D3": -1.15, "HSE06-D3": -1.29, "ωB97M-V": -1.2}], "agreement": {"margin": 0.05, "all methods": {"on_each_member's_sign": {"agree": 3, "disagree": 0}, "on_each_pair's_order": {"agree": 2, "disagree": 0, "too_close_to_tell": 1}}, "rev-vdW-DF2 against r²SCAN+rVV10": {"on_each_member's_sign": {"agree": 3, "disagree": 0}, "on_each_pair's_order": {"agree": 3, "disagree": 0}, "mean_difference": 0.397, "mean_absolute_difference_as_percent_of_the_mean_size": 23.5, "mean_absolute_difference_in_changes_between_members_as_percent_of_their_mean_size": 27.9}, "RPBE-D3 against r²SCAN+rVV10": {"on_each_member's_sign": {"agree": 3, "disagree": 0}, "on_each_pair's_order": {"agree": 2, "disagree": 0, "too_close_to_tell": 1}, "mean_difference": 0.303, "mean_absolute_difference_as_percent_of_the_mean_size": 20.4, "mean_absolute_difference_in_changes_between_members_as_percent_of_their_mean_size": 48.8}, "HSE06-D3 against r²SCAN+rVV10": {"on_each_member's_sign": {"agree": 3, "disagree": 0}, "on_each_pair's_order": {"agree": 3, "disagree": 0}, "mean_difference": -0.2, "mean_absolute_difference_as_percent_of_the_mean_size": 11.9, "mean_absolute_difference_in_changes_between_members_as_percent_of_their_mean_size": 10.9}, "ωB97M-V against r²SCAN+rVV10": {"on_each_member's_sign": {"agree": 3, "disagree": 0}, "on_each_pair's_order": {"agree": 3, "disagree": 0}, "mean_difference": -0.2, "mean_absolute_difference_as_percent_of_the_mean_size": 11.9, "mean_absolute_difference_in_changes_between_members_as_percent_of_their_mean_size": 14.0}}}]}